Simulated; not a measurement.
{"material": "Fm-3m HfN(100) on Pa-3 PtP₂(110)", "family": "metals on semiconductors and insulators", "design": {"substrate": "PtP2", "film": "HfN", "fit": 1}, "method": "One abrupt interface between two stoichiometric slabs in vacuum, at 0 K, with the film strained to the substrate. Indices are on the axes of each space group's standard setting. Each crystal was relaxed beforehand in r²SCAN+rVV10 in VASP. The learned potential PET-MAD ranked its faces and endings, and with D3 chose the arrangement, and but for magnetic metals and some other magnets set the film's thinning and inner displacements and each slab's far face, which DFT holds as they are. r²SCAN+rVV10 in our DFT code (PAW, 480 eV, dipole correction) relaxed up to 6 Å on each side of the interface, and the same atoms of each slab alone, for up to three pairs of endings. The values are those of the pair with the highest work of separation less the cost of its two cuts, which is the potential's less what the bare slabs gain in DFT. Band edges are those of the unstrained bulk crystals in HSE06, plus any spin–orbit shift from r²SCAN in VASP, lined up by the atoms' potentials in each slab's middle, and followed to the interface along any field there.", "check_against_measurements": {"summary": "The barriers were compared with published measurements on 249 pairs, whatever face was measured and with a pair's two barriers related by its measured gap, and were 0.45 eV off for electrons and 0.53 for holes (root mean square), with the largest misses on wide gaps. Their differences between two substrates under one metal beat predicting none, though for electrons only narrowly without the gaps of over 5 eV, but those between two metals on one substrate didn't: they were 0.44 eV off against 0.38, though 70% of those measured at 0.2 eV or more had the right sign. The works were compared with those of 62 pairs, mostly from liquid drops on ceramics or glass and then raised by 28% (the median by which the solid metals' calculated surface energies exceed their liquids' measured surface tensions), and were 0.76 J/m² too high on average, most of all on nitrides, SiC and diamond, and their differences were worse than predicting none (1.04 against 0.54 J/m²). The dipole is unchecked. Where two metals' barriers were calculated to differ by 0.65 eV or more, the measured difference was typically a third of that, so a ranking of metals is the calculation's, and may not hold in real contacts. The 25 electron barriers that were calculated at 0.6 eV or less, with 1.5 eV or more for holes, were 0.5 eV too low on average. About a fifth of the library was added after this comparison: most of its magnets, ordered alloys and semimetals, every crystal of over 24 atoms, and those with Pr, Nd or a noble gas. Eleven electron barriers with those metals, seven of them Cr's, were then 0.77 eV off, or 0.43 without Cr on BN, which was 2.2 eV too low. Three more were stopped unfinished.", "properties": {"electron barrier": {"bar": "missed, with an error in a change of substrate of 0.63 eV, against a bar of 0.40 and 1.31 for predicting no change", "least_change_taken_as_resolved": "0.65 eV"}, "hole barrier": {"bar": "missed, with an error in a change of substrate of 0.80 eV, against a bar of 0.40 and 1.71 for predicting no change", "least_change_taken_as_resolved": "0.8 eV"}}, "failed": {"a barrier's change between two metals on one substrate": "an error of 0.44 eV, against a bar of 0.40 and 0.38 for predicting no change", "work of separation": "an error in a change of 1.04 J/m², against a bar of 0.45 and 0.54 for predicting no change"}}, "known_limit": "Against measurements of liquid metals on crystals with a gap, this method's works of separation did worse than predicting no change. They are those of ideal, clean faces, and can be many times the measured ones, above all on diamond, SiC and nitrides.", "warnings": ["Nothing tests how far the two crystals would react in time, or whether this interface could be grown. Other faces, endings or oxygen contents can give very different values."], "caution": "Some of these results are doubtful; see the notes after them.", "substrate": {"formula": "PtP2", "space_group": "Pa-3", "lattice_lengths_A": [5.713, 5.713, 5.713], "face": "(110)", "cells_in_the_ending": 1, "outer_planes_before_relaxing": "P, Pt₂P₂ at 0.9 Å, P₂ at 1.9 Å, Pt₂P₂ at 2.9 Å (the cut goes through a plane of P₂, and leaves it partly filled, with P)", "on_the_relaxed_bare_face": "each element's outermost atom lies at a depth of 0.0 Å for P and 1.0 Å for Pt", "hse06_gap_eV": 1.76, "r2scan_rvv10_gap_without_spin_orbit_coupling_eV": 1.41, "spin_orbit_coupling_included": true, "bare_ionisation_energy_eV": 5.84, "bare_electron_affinity_eV": 4.08}, "film": {"formula": "HfN", "space_group": "Fm-3m", "lattice_lengths_A": [4.514, 4.514, 4.514], "face": "(100)", "cells_in_the_ending": 1, "outer_planes_before_relaxing": "HfN, HfN at 2.3 Å", "on_the_relaxed_bare_face": "each element's outermost atom lies at a depth of 0.0 Å for N and 0.2 Å for Hf", "note": "The lattice lengths are the unstrained crystal's, and the bare levels the strained film's.", "bare_work_function_eV": 2.2}, "fit": "9 cells of HfN(100) on 2 of PtP₂(110), with [02-1] along [1-11], in 92.3 Å² and 240 atoms; the film is strained by +3.3% and −2.6% in the plane and +0.1% along its normal", "values": {"electron_barrier_eV": 1.18, "hole_barrier_eV": 0.58, "work_of_separation_J_per_m2": 2.35, "shortest_distance_across_A": 2.34, "interface_dipole_eV": -3.05}, "standard_errors": {}, "definitions": {"electron_barrier_eV": "The substrate's conduction edge less the Fermi level.", "hole_barrier_eV": "The Fermi level less the substrate's valence edge.", "work_of_separation_J_per_m2": "The energy to part the interface into two relaxed slabs, with the film still strained.", "shortest_distance_across_A": "The shortest distance between an atom of the substrate and one of the film.", "interface_dipole_eV": "How far joining raises the film's levels against the substrate's, from where a common vacuum level puts them."}, "search": ["the learned potential PET-MAD, with D3's dispersion, relaxed 32 placings, and has a work of separation of 2.34 J/m² for this one", "PtP₂ ends, before relaxing and in one cell of its face, in P, Pt₂P₂ at 0.9 Å, P₂ at 1.9 Å, Pt₂P₂ at 2.9 Å (the cut goes through a plane of P₂, and leaves it partly filled, with P)", "HfN ends, before relaxing and in one cell of its face, in HfN, HfN at 2.3 Å"], "other_endings": [], "bonding": "shortest distance across 2.34 Å (N–P, the film's atom first); contacts within 1.17 times their covalent radii and 0.7 Å of both atoms' shortest: Hf–P 11.9 per nm² at 2.51–3.25 Å, Hf–Pt 6.5 per nm² at 2.77–3.28 Å", "structure": {"cell_A": [[5.713, 8.079, 0.0], [-5.713, 8.079, 0.0], [0.0, 0.0, 50.4]], "symbols": "P Pt Pt P P P P Pt Pt P P P P Pt Pt P P P P Pt Pt P P P P Pt Pt P P P P Pt Pt P P P P Pt Pt P P P P Pt Pt P P P P Pt Pt P P P P Pt Pt P P P P Pt Pt P P P P Pt Pt P P P P Pt Pt P P P P Pt Pt P P P P Pt Pt P P P P Pt Pt P P P P Pt Pt P P P P Pt Pt P P P P Pt Pt P P P P Pt Pt P P P P Pt Pt P P P P Pt Pt P P P Hf N Hf N Hf N Hf N Hf N Hf N Hf N Hf N Hf N Hf N Hf N Hf N Hf N Hf N Hf N Hf N Hf N Hf N Hf N Hf N Hf N Hf N Hf N Hf N Hf N Hf N Hf N Hf N Hf N Hf N Hf N Hf N Hf N Hf N Hf N Hf N Hf N Hf N Hf N Hf N Hf N Hf N Hf N Hf N Hf N Hf N Hf N Hf N Hf N Hf N Hf N Hf N Hf N Hf N", "substrate_atoms": 132, "positions_from_the_learned_potential_A": [[-2.16, 8.99, 7.63], [0.05, 3.97, 8.63], [-0.11, 0.21, 8.6], [2.21, 4.77, 8.34], [-2.12, 11.1, 8.57], [-3.52, 8.16, 9.23], [-0.63, 14.19, 9.41], [-2.87, 10.09, 10.61], [2.87, 6.04, 10.36], [-0.65, 9.24, 10.58], [0.66, 2.87, 10.51], [0.62, 6.07, 11.25], [-2.23, 12.15, 11.6], [-0.0, 16.13, 12.5], [-0.0, 4.06, 12.48], [-3.5, 8.92, 12.53], [3.48, 7.16, 12.46], [2.23, 4.04, 13.38], [-0.63, 10.1, 13.62], [2.86, 6.06, 14.51], [-2.86, 10.1, 14.51], [-0.63, 13.25, 14.51], [0.63, 6.95, 14.51], [0.63, 2.02, 15.4], [-2.23, 8.08, 15.64], [0.0, 4.04, 16.53], [0.0, 0.0, 16.53], [2.23, 4.93, 16.53], [-2.23, 11.23, 16.53], [-3.48, 8.08, 17.42], [-0.63, 14.14, 17.66], [-2.86, 10.1, 18.55], [2.86, 6.06, 18.55], [-0.63, 9.21, 18.55], [0.63, 2.91, 18.55], [0.63, 6.06, 19.44], [-2.23, 12.12, 19.68], [0.0, 0.0, 20.57], [0.0, 4.04, 20.57], [-3.48, 8.97, 20.57], [3.48, 7.19, 20.57], [2.23, 4.04, 21.46], [-0.63, 10.1, 21.7], [2.86, 6.06, 22.59], [-2.86, 10.1, 22.59], [-0.63, 13.25, 22.59], [0.63, 6.95, 22.59], [0.63, 2.02, 23.48], [-2.23, 8.08, 23.72], [0.0, 4.04, 24.58], [-5.71, 8.08, 24.6], [2.24, 4.92, 24.61], [-2.22, 11.23, 24.61], [-3.48, 8.1, 25.51], [-0.61, 14.13, 25.76], [-2.84, 10.12, 26.63], [2.88, 6.04, 26.64], [-0.64, 9.23, 26.66], [0.64, 2.88, 26.55], [0.63, 6.01, 27.53], [-2.15, 12.15, 27.83], [-5.67, 8.1, 28.56], [-0.06, 4.0, 28.47], [-3.51, 9.08, 28.75], [3.55, 7.22, 28.67], [2.03, 3.88, 29.32], [3.56, 8.99, 7.63], [0.05, 12.05, 8.63], [-0.11, 8.29, 8.6], [2.21, 12.85, 8.34], [-2.12, 3.02, 8.57], [2.2, 8.16, 9.23], [-0.63, 6.11, 9.41], [2.84, 10.09, 10.61], [-2.84, 6.04, 10.36], [-0.65, 1.16, 10.58], [0.66, 10.95, 10.51], [0.62, 14.15, 11.25], [-2.23, 4.07, 11.6], [-0.0, 8.06, 12.5], [-0.0, 12.14, 12.48], [2.22, 8.92, 12.53], [-2.24, 7.16, 12.46], [2.23, 12.12, 13.38], [-0.63, 2.02, 13.62], [-2.86, 6.06, 14.51], [2.86, 10.1, 14.51], [-0.63, 5.17, 14.51], [0.63, 15.03, 14.51], [0.63, 10.1, 15.4], [3.48, 8.08, 15.64], [-0.0, 12.12, 16.53], [0.0, 8.08, 16.53], [2.23, 13.01, 16.53], [3.48, 11.23, 16.53], [2.23, 8.08, 17.42], [-0.63, 6.06, 17.66], [2.86, 10.1, 18.55], [-2.86, 6.06, 18.55], [-0.63, 1.13, 18.55], [0.63, 10.99, 18.55], [0.63, 14.14, 19.44], [-2.23, 4.04, 19.68], [0.0, 8.08, 20.57], [-0.0, 12.12, 20.57], [2.23, 8.97, 20.57], [-2.23, 7.19, 20.57], [2.23, 12.12, 21.46], [-0.63, 2.02, 21.7], [-2.86, 6.06, 22.59], [2.86, 10.1, 22.59], [-0.63, 5.17, 22.59], [0.63, 15.03, 22.59], [0.63, 10.1, 23.48], [3.48, 8.08, 23.72], [0.0, 12.12, 24.6], [-0.0, 8.07, 24.6], [-3.48, 4.94, 24.61], [-2.22, 3.16, 24.59], [2.22, 8.05, 25.48], [-0.62, 6.06, 25.74], [2.84, 10.07, 26.55], [-2.87, 6.06, 26.62], [-0.64, 1.16, 26.61], [0.64, 10.97, 26.59], [0.64, 14.16, 27.56], [-2.22, 4.01, 27.65], [-0.03, 7.97, 28.57], [0.1, 12.14, 28.62], [2.13, 8.87, 28.53], [-2.29, 7.22, 28.76], [2.28, 11.97, 29.39], [-0.76, 10.04, 42.58], [-2.98, 10.49, 42.77], [-2.98, 10.49, 40.42], [-0.76, 10.04, 40.45], [-0.76, 10.04, 38.17], [-2.99, 10.49, 38.17], [-2.99, 10.48, 35.92], [-0.76, 10.04, 35.92], [-0.75, 10.02, 33.64], [-2.98, 10.48, 33.58], [-3.0, 10.4, 31.24], [-0.79, 10.03, 31.45], [1.78, 11.84, 42.58], [-0.44, 12.29, 42.77], [-0.45, 12.29, 40.42], [1.78, 11.84, 40.45], [1.77, 11.84, 38.17], [-0.45, 12.29, 38.17], [-0.45, 12.28, 35.94], [1.77, 11.84, 35.96], [1.78, 11.83, 33.71], [-0.45, 12.28, 33.64], [-0.47, 12.3, 31.32], [1.66, 11.85, 31.66], [-1.4, 5.55, 42.58], [-3.62, 6.0, 42.77], [-3.62, 6.0, 40.42], [-1.4, 5.55, 40.45], [-1.4, 5.55, 38.17], [-3.62, 6.0, 38.17], [-3.62, 6.01, 35.94], [-1.4, 5.55, 35.93], [-1.4, 5.56, 33.66], [-3.62, 6.0, 33.61], [-3.6, 6.01, 31.03], [-1.41, 5.58, 31.5], [1.14, 7.35, 42.58], [-1.08, 7.8, 42.77], [-1.08, 7.8, 40.42], [1.14, 7.35, 40.45], [1.14, 7.35, 38.17], [-1.08, 7.8, 38.17], [-1.08, 7.8, 35.92], [1.14, 7.35, 35.92], [1.14, 7.36, 33.64], [-1.07, 7.8, 33.56], [-1.07, 7.77, 31.23], [1.18, 7.34, 31.46], [3.68, 9.14, 42.58], [1.46, 9.59, 42.77], [1.46, 9.59, 40.42], [3.68, 9.14, 40.45], [3.68, 9.14, 38.17], [1.46, 9.59, 38.17], [1.45, 9.58, 35.94], [3.68, 9.14, 35.92], [3.65, 9.17, 33.64], [1.45, 9.59, 33.62], [1.45, 9.67, 30.92], [3.66, 9.18, 31.47], [0.51, 2.86, 42.58], [-1.71, 3.31, 42.77], [-1.72, 3.31, 40.42], [0.51, 2.86, 40.45], [0.5, 2.86, 38.17], [-1.72, 3.31, 38.17], [-1.71, 3.31, 35.93], [0.51, 2.86, 35.94], [0.5, 2.85, 33.67], [-1.72, 3.32, 33.57], [-1.7, 3.35, 31.25], [0.49, 2.79, 31.53], [3.05, 4.66, 42.58], [0.83, 5.1, 42.77], [0.82, 5.1, 40.42], [3.05, 4.66, 40.45], [3.04, 4.66, 38.17], [0.82, 5.1, 38.17], [0.82, 5.11, 35.92], [3.05, 4.66, 35.94], [3.03, 4.65, 33.69], [0.82, 5.1, 33.57], [0.81, 5.11, 31.22], [3.15, 4.72, 31.56], [-0.13, 14.53, 42.58], [3.37, 6.9, 42.77], [3.36, 6.9, 40.42], [-0.13, 14.53, 40.45], [-0.13, 14.53, 38.17], [3.36, 6.9, 38.17], [3.36, 6.91, 35.92], [-0.13, 14.53, 35.93], [-0.11, 14.53, 33.67], [3.37, 6.91, 33.6], [3.36, 6.91, 31.32], [-0.12, 14.51, 31.52], [-3.3, 8.25, 42.58], [0.19, 0.62, 42.77], [0.19, 0.62, 40.42], [-3.3, 8.25, 40.45], [-3.3, 8.25, 38.17], [0.19, 0.62, 38.17], [0.18, 0.62, 35.93], [-3.3, 8.24, 35.94], [-3.3, 8.23, 33.68], [0.18, 0.61, 33.58], [0.19, 0.62, 31.24], [-3.32, 8.2, 31.54]], "relaxed_positions_A": [[-2.16, 8.99, 7.63], [0.05, 3.97, 8.63], [-0.11, 0.21, 8.6], [2.21, 4.77, 8.34], [-2.12, 11.1, 8.57], [-3.52, 8.16, 9.23], [-0.63, 14.19, 9.41], [-2.87, 10.09, 10.61], [2.87, 6.04, 10.36], [-0.65, 9.24, 10.58], [0.66, 2.87, 10.51], [0.62, 6.07, 11.25], [-2.23, 12.15, 11.6], [-0.0, 16.13, 12.5], [-0.0, 4.06, 12.48], [-3.5, 8.92, 12.53], [3.48, 7.16, 12.46], [2.23, 4.04, 13.38], [-0.63, 10.1, 13.62], [2.86, 6.06, 14.51], [-2.86, 10.1, 14.51], [-0.63, 13.25, 14.51], [0.63, 6.95, 14.51], [0.63, 2.02, 15.4], [-2.23, 8.08, 15.64], [0.0, 4.04, 16.53], [0.0, 0.0, 16.53], [2.23, 4.93, 16.53], [-2.23, 11.23, 16.53], [-3.48, 8.08, 17.42], [-0.63, 14.14, 17.66], [-2.86, 10.1, 18.55], [2.86, 6.06, 18.55], [-0.63, 9.21, 18.55], [0.63, 2.91, 18.55], [0.63, 6.06, 19.44], [-2.23, 12.12, 19.68], [0.0, 0.0, 20.57], [0.0, 4.04, 20.57], [-3.48, 8.97, 20.57], [3.48, 7.19, 20.57], [2.23, 4.04, 21.46], [-0.63, 10.1, 21.7], [2.86, 6.06, 22.59], [-2.86, 10.1, 22.59], [-0.63, 13.25, 22.59], [0.63, 6.95, 22.59], [0.63, 2.02, 23.48], [-2.23, 8.08, 23.72], [0.0, 4.04, 24.58], [-5.71, 8.08, 24.61], [2.24, 4.92, 24.61], [-2.22, 11.22, 24.62], [-3.48, 8.1, 25.52], [-0.61, 14.14, 25.76], [-2.85, 10.12, 26.66], [2.88, 6.03, 26.63], [-0.65, 9.24, 26.69], [0.63, 2.9, 26.56], [0.65, 5.97, 27.53], [-2.17, 12.13, 27.86], [-5.68, 8.11, 28.58], [-0.1, 3.97, 28.5], [-3.5, 9.08, 28.76], [3.55, 7.2, 28.66], [2.01, 3.98, 29.35], [3.56, 8.99, 7.63], [0.05, 12.05, 8.63], [-0.11, 8.29, 8.6], [2.21, 12.85, 8.34], [-2.12, 3.02, 8.57], [2.2, 8.16, 9.23], [-0.63, 6.11, 9.41], [2.84, 10.09, 10.61], [-2.84, 6.04, 10.36], [-0.65, 1.16, 10.58], [0.66, 10.95, 10.51], [0.62, 14.15, 11.25], [-2.23, 4.07, 11.6], [-0.0, 8.06, 12.5], [-0.0, 12.14, 12.48], [2.22, 8.92, 12.53], [-2.24, 7.16, 12.46], [2.23, 12.12, 13.38], [-0.63, 2.02, 13.62], [-2.86, 6.06, 14.51], [2.86, 10.1, 14.51], [-0.63, 5.17, 14.51], [0.63, 15.03, 14.51], [0.63, 10.1, 15.4], [3.48, 8.08, 15.64], [0.0, 12.12, 16.53], [0.0, 8.08, 16.53], [2.23, 13.01, 16.53], [3.48, 11.23, 16.53], [2.23, 8.08, 17.42], [-0.63, 6.06, 17.66], [2.86, 10.1, 18.55], [-2.86, 6.06, 18.55], [-0.63, 1.13, 18.55], [0.63, 10.99, 18.55], [0.63, 14.14, 19.44], [-2.23, 4.04, 19.68], [0.0, 8.08, 20.57], [0.0, 12.12, 20.57], [2.23, 8.97, 20.57], [-2.23, 7.19, 20.57], [2.23, 12.12, 21.46], [-0.63, 2.02, 21.7], [-2.86, 6.06, 22.59], [2.86, 10.1, 22.59], [-0.63, 5.17, 22.59], [0.63, 15.03, 22.59], [0.63, 10.1, 23.48], [3.48, 8.08, 23.72], [0.0, 12.12, 24.6], [-0.0, 8.07, 24.62], [-3.48, 4.94, 24.62], [-2.22, 3.15, 24.59], [2.22, 8.04, 25.49], [-0.63, 6.05, 25.75], [2.83, 10.07, 26.56], [-2.87, 6.06, 26.64], [-0.65, 1.16, 26.63], [0.63, 11.0, 26.61], [0.65, 14.13, 27.58], [-2.26, 3.98, 27.68], [-0.02, 7.95, 28.57], [0.06, 12.14, 28.66], [2.14, 8.85, 28.54], [-2.31, 7.21, 28.78], [2.23, 11.93, 29.41], [-0.76, 10.04, 42.62], [-2.98, 10.49, 42.81], [-2.98, 10.49, 40.46], [-0.76, 10.04, 40.49], [-0.76, 10.04, 38.22], [-2.98, 10.49, 38.22], [-2.99, 10.48, 35.95], [-0.76, 10.05, 35.98], [-0.75, 10.03, 33.68], [-2.97, 10.48, 33.63], [-3.0, 10.44, 31.21], [-0.79, 10.03, 31.5], [1.78, 11.84, 42.62], [-0.44, 12.29, 42.81], [-0.44, 12.29, 40.46], [1.78, 11.84, 40.49], [1.78, 11.84, 38.22], [-0.44, 12.29, 38.22], [-0.44, 12.28, 35.96], [1.78, 11.84, 35.99], [1.79, 11.83, 33.72], [-0.45, 12.29, 33.69], [-0.45, 12.31, 31.37], [1.68, 11.87, 31.68], [-1.39, 5.55, 42.62], [-3.61, 6.0, 42.81], [-3.61, 6.0, 40.46], [-1.39, 5.55, 40.49], [-1.39, 5.55, 38.22], [-3.62, 6.0, 38.22], [-3.61, 6.01, 35.97], [-1.4, 5.55, 35.98], [-1.41, 5.55, 33.68], [-3.62, 6.0, 33.67], [-3.6, 6.0, 31.0], [-1.43, 5.58, 31.53], [1.15, 7.35, 42.62], [-1.07, 7.8, 42.81], [-1.08, 7.8, 40.46], [1.15, 7.35, 40.49], [1.14, 7.35, 38.22], [-1.08, 7.8, 38.22], [-1.07, 7.8, 35.93], [1.15, 7.35, 35.97], [1.13, 7.37, 33.67], [-1.07, 7.79, 33.59], [-1.08, 7.78, 31.27], [1.17, 7.32, 31.46], [3.69, 9.15, 42.62], [1.47, 9.59, 42.81], [1.46, 9.59, 40.46], [3.69, 9.14, 40.49], [3.68, 9.15, 38.22], [1.46, 9.59, 38.22], [1.47, 9.59, 35.96], [3.68, 9.14, 35.97], [3.65, 9.17, 33.67], [1.45, 9.59, 33.65], [1.47, 9.72, 30.9], [3.67, 9.17, 31.48], [0.51, 2.86, 42.62], [-1.71, 3.31, 42.81], [-1.71, 3.31, 40.46], [0.51, 2.86, 40.49], [0.51, 2.86, 38.22], [-1.71, 3.31, 38.22], [-1.71, 3.31, 35.96], [0.51, 2.86, 35.98], [0.51, 2.84, 33.69], [-1.71, 3.32, 33.6], [-1.7, 3.36, 31.22], [0.52, 2.77, 31.57], [3.05, 4.66, 42.62], [0.83, 5.1, 42.81], [0.83, 5.11, 40.46], [3.05, 4.66, 40.49], [3.05, 4.66, 38.22], [0.83, 5.11, 38.22], [0.83, 5.11, 35.95], [3.06, 4.65, 35.98], [3.03, 4.65, 33.7], [0.81, 5.1, 33.6], [0.81, 5.09, 31.26], [3.17, 4.7, 31.61], [-0.12, 14.53, 42.62], [3.37, 6.9, 42.81], [3.37, 6.9, 40.46], [-0.12, 14.53, 40.49], [-0.12, 14.53, 38.22], [3.37, 6.9, 38.22], [3.36, 6.91, 35.93], [-0.13, 14.53, 35.98], [-0.1, 14.53, 33.69], [3.37, 6.91, 33.62], [3.34, 6.91, 31.32], [-0.11, 14.51, 31.55], [-3.29, 8.25, 42.62], [0.2, 0.62, 42.81], [0.19, 0.62, 40.46], [-3.3, 8.25, 40.49], [-3.3, 8.25, 38.22], [0.19, 0.62, 38.22], [0.19, 0.62, 35.95], [-3.3, 8.24, 35.99], [-3.29, 8.24, 33.7], [0.18, 0.61, 33.62], [0.2, 0.61, 31.28], [-3.32, 8.21, 31.57]], "largest_force_eV_per_A": 0.04}, "notes_on_the_results": {"warnings": ["Alone, the slab of PtP₂ has states deep in its gap, as a face that isn't fully reconstructed does. Its bare levels, the dipole and the work may therefore be far from a real surface's, and so may the line-up where the crystals hardly bond."]}, "run_times": ["structure search with the learned potential PET-MAD and D3 (240 atoms): 671 s on 16 vCPUs (AMD EPYC).", "r²SCAN+rVV10 potentials and edges of a bulk crystal in our DFT code (12 atoms): 4 s on 16 vCPUs (AMD EPYC).", "HSE06 band edges of a bulk crystal in our DFT code (12 atoms): 7 s on 16 vCPUs (AMD EPYC).", "r²SCAN+rVV10 relaxation of a slab in our DFT code, 3 runs (108 to 240 atoms): 157 to 1,294 s each on 16 vCPUs (AMD EPYC, Intel Xeon).", "r²SCAN+rVV10 single point of a slab in our DFT code (240 atoms): 985 s on 60 vCPUs (Intel Xeon).", "r²SCAN+rVV10 single point of a slab in our DFT code, 2 runs (108 to 132 atoms): 427 to 439 s each on 16 vCPUs (Intel Xeon)."]}